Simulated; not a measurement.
{"material": "C2/c Li₃TaO₄(001) on R-3m CuCrO₂(1-102)", "family": "junctions of semiconductors and insulators", "design": {"substrate": "CuCrO2", "film": "Li3TaO4", "fit": 1}, "method": "One abrupt interface between two stoichiometric slabs in vacuum, at 0 K, with the film strained to the substrate. Indices are on the axes of each space group's standard setting. Each crystal was relaxed beforehand in r²SCAN+rVV10 in VASP. The learned potential PET-MAD ranked its faces and endings, and with D3 chose the arrangement, and but for magnetic metals and some other magnets set the film's thinning and inner displacements and each slab's far face, which DFT holds as they are. r²SCAN+rVV10 in our DFT code (PAW, 480 eV, dipole correction) relaxed up to 6 Å on each side of the interface, and the same atoms of each slab alone, for up to three pairs of endings. The values are those of the pair with the highest work of separation less the cost of its two cuts, which is the potential's less what the bare slabs gain in DFT. Band edges are those of the unstrained bulk crystals in HSE06, plus any spin–orbit shift from r²SCAN in VASP, lined up by the atoms' potentials in each slab's middle, and followed to the interface along any field there.", "check_against_measurements": {"summary": "The valence offsets were compared with published measurements on 103 pairs, whatever face was measured, and the conduction offsets on 40, many of them derived from measured gaps. They were 0.91 and 0.93 eV off (root mean square). Half of the valence offsets were within 0.38 eV, but 19 missed by over 1 eV, and the worst by 3.9 eV. Sorted afterwards, those with a face that is said to be made neutral by a partly filled plane, or with a warning of a field, did no better than predicting no change, and those with a gap of over 6 eV were about 1.2 eV off. The work and the dipole are unchecked. About a fifth of the library was added after this comparison: most of its magnets, ordered alloys and semimetals, every crystal of over 24 atoms, and those with Pr, Nd or a noble gas.", "properties": {"valence offset": {"bar": "missed, with a mean error in a change of 0.92 eV, against a bar of 0.35 and 1.76 for predicting no change", "least_change_taken_as_resolved": "0.95 eV"}, "conduction offset": {"bar": "missed, with a mean error in a change of 0.70 eV, against a bar of 0.35 and 1.42 for predicting no change", "least_change_taken_as_resolved": "0.95 eV"}}}, "warnings": ["HSE06 can miss a magnet's gap by over 1 eV. It makes those of iron(III)'s and chromium(III)'s oxides too wide, and those of manganese(II)'s compounds too narrow.", "Only those faces of Li₃TaO₄ that have small cells were tried, so it may have one of lower energy.", "Nothing tests how far the two crystals would react in time, or whether this interface could be grown. Other faces, endings or oxygen contents can give very different values."], "substrate": {"formula": "CuCrO2", "space_group": "R-3m", "lattice_lengths_A": [2.933, 2.933, 17.195], "face": "(1-102)", "cells_in_the_ending": 1, "outer_planes_before_relaxing": "O, CuCr at 0.5 Å, O at 1.0 Å, O at 2.4 Å", "on_the_relaxed_bare_face": "each element's outermost atom lies at a depth of 0.0 Å for O, 0.5 Å for Cr and 0.5 Å for Cu", "space_group_note": "The group is that without the spins. The cell was relaxed in a magnetic order of lower symmetry.", "hse06_gap_eV": 3.26, "r2scan_rvv10_gap_without_spin_orbit_coupling_eV": 1.89, "spin_orbit_coupling_included": false, "bare_ionisation_energy_eV": 5.76, "bare_electron_affinity_eV": 2.5}, "film": {"formula": "Li3TaO4", "space_group": "C2/c", "lattice_lengths_A": [8.431, 8.459, 9.246], "face": "(001)", "cells_in_the_ending": 1, "outer_planes_before_relaxing": "Li₃TaO₄, Li₃TaO₄ at 2.1 Å", "on_the_relaxed_bare_face": "each element's outermost atom lies at a depth of 0.0 Å for O, 0.2 Å for Li and 0.5 Å for Ta", "note": "The lattice lengths are the unstrained crystal's, and the bare levels the strained film's.", "hse06_gap_eV": 6.16, "r2scan_rvv10_gap_without_spin_orbit_coupling_eV": 5.12, "spin_orbit_coupling_included": true, "bare_ionisation_energy_eV": 7.74, "bare_electron_affinity_eV": 1.58}, "fit": "1 cell of Li₃TaO₄(001) on 2 of CuCrO₂(1-102), with [110] along [11-20], in 35.4 Å² and 144 atoms; the film is strained by −0.1% and −0.6% in the plane and +0.5% along its normal", "values": {"valence_offset_eV": -2.22, "conduction_offset_eV": 0.67, "work_of_separation_J_per_m2": 1.8, "shortest_distance_across_A": 1.9, "interface_dipole_eV": -0.25, "alignment": "straddling (type I), with the lower conduction edge in CuCrO₂ and the higher valence edge in CuCrO₂"}, "standard_errors": {"interface_dipole_eV": 0.03, "shortest_distance_across_A": 0.01}, "definitions": {"valence_offset_eV": "The film's valence edge less the substrate's.", "conduction_offset_eV": "The film's conduction edge less the substrate's.", "work_of_separation_J_per_m2": "The energy to part the interface into two relaxed slabs, with the film still strained.", "shortest_distance_across_A": "The shortest distance between an atom of the substrate and one of the film.", "interface_dipole_eV": "How far joining raises the film's levels against the substrate's, from where a common vacuum level puts them.", "standard_errors": "Rough allowances for tied endings, a field in a slab, charge in r²SCAN's bands or a semimetal's gap on the k-mesh. They aren't statistical, and leave out the method's own error."}, "search": ["the learned potential PET-MAD, with D3's dispersion, relaxed 32 placings of 2 pairs of endings, and has a work of separation of 1.59 J/m² for this one", "CuCrO₂ ends, before relaxing and in one cell of its face, in O, CuCr at 0.5 Å, O at 1.0 Å, O at 2.4 Å", "Li₃TaO₄ ends, before relaxing and in one cell of its face, in Li₃TaO₄, Li₃TaO₄ at 2.1 Å", "the potential has no spin, and was given Ga in place of Cr"], "other_endings": ["in the same DFT with Li₃TaO₄ ending in Li₃TaO₄, Li₃TaO₄ at 2.2 Å, which ranks 0.01 J/m² behind: valence offset −2.21 eV, conduction offset +0.68 eV, dipole −0.30 eV and work of separation 1.79 J/m², with a bare ionisation energy of 7.68 eV for Li₃TaO₄ and Li–O nearest across (its joined cell's furthest atom, of Cu, moved 0.42 Å)", "another pair of endings ties with the first, in this ranking or in the potential's alone, so its values could have come first"], "bonding": "shortest distance across 1.90 Å (Li–O, the film's atom first); contacts within 1.17 times their covalent radii and 0.7 Å of both atoms' shortest: Li–O 2.8 per nm² at 1.90 Å, O–Cr 5.6 per nm² at 2.02–2.23 Å, Ta–O 2.8 per nm² at 2.03 Å, Li–Cu 5.6 per nm² at 2.81–3.04 Å", "magnetism": ["bulk CuCrO₂ is antiferromagnetic, with 2.8 µB on Cr, which came lowest from 4 collinear starts in VASP's r²SCAN before it was relaxed, though another nearly ties with it; longer and non-collinear orders weren't tried, and the real crystal's may differ", "in our DFT code's spheres, which differ from VASP's, its magnetic atoms nearest the interface have 2.3 to 2.4 µB on Cr, against 2.4 µB on Cr at the bare face; inside the slab they have 2.4 µB on Cr", "CuCrO₂'s cells are counted as magnetic ones, and its slab's moments needn't cancel", "CuCrO₂'s edges leave out spin–orbit coupling", "with spins started as in the bulk, the joined cell has 0.0 µB, and its parts 0.0"], "moments_of_the_structures_atoms_bohr_magnetons": [-0.01, 0.01, -2.32, -0.01, 0.01, 2.39, -0.01, 0.0, -0.0, 0.02, -2.4, -0.0, 0.0, 2.4, -0.02, 0.0, -0.0, 0.02, -2.4, -0.0, 0.0, 2.39, -0.02, 0.0, -0.0, 0.02, -2.38, -0.01, 0.02, 2.35, -0.02, 0.02, -0.01, 0.01, -2.32, -0.01, 0.01, 2.39, -0.01, 0.0, -0.0, 0.02, -2.4, -0.0, 0.0, 2.4, -0.02, 0.0, -0.0, 0.02, -2.4, -0.0, 0.0, 2.39, -0.02, 0.0, -0.0, 0.02, -2.38, -0.01, 0.01, 2.34, -0.01, 0.0, 0.0, 0.0, 0.0, 0.0, -0.0, 0.0, 0.0, -0.0, 0.0, 0.0, 0.0, -0.0, 0.0, -0.0, -0.0, 0.0, 0.0, -0.0, 0.0, -0.0, 0.0, -0.0, 0.0, -0.0, -0.0, 0.0, 0.0, 0.0, 0.0, 0.0, 0.0, 0.0, 0.0, -0.0, 0.0, 0.0, 0.0, -0.0, 0.0, -0.0, 0.0, -0.0, 0.0, 0.0, -0.0, 0.0, 0.0, 0.0, -0.0, 0.0, -0.0, 0.0, -0.0, 0.0, 0.0, -0.0, 0.0, 0.0, -0.0, 0.0, 0.0, 0.0, 0.0, -0.0, 0.0, 0.0, 0.0, 0.0, -0.0, 0.0, 0.0, -0.0, 0.0, 0.0, 0.0, -0.0, 0.0, 0.0, 0.0, 0.02], "structure": {"cell_A": [[5.938, 0.0, 0.0], [0.0, 5.962, 0.0], [0.0, 0.0, 53.76]], "symbols": "O Cu Cr O O Cr Cu O O Cu Cr O O Cr Cu O O Cu Cr O O Cr Cu O O Cu Cr O O Cr Cu O O Cu Cr O O Cr Cu O O Cu Cr O O Cr Cu O O Cu Cr O O Cr Cu O O Cu Cr O O Cr Cu O O Li O Ta Li O O Li Li O O Li Ta O Li O O Li O Ta Li O O Li Li O O Li Ta O Li O O Li O Ta Li O O Li Li O O Li Ta O Li O O Li O Ta Li O O Li Li O O Li Ta O Li O O Li O Ta Li O O Li Li O O Li Ta O Li O", "substrate_atoms": 64, "positions_from_the_learned_potential_A": [[0.0, 3.9, 7.43], [0.0, 5.67, 8.0], [1.49, 2.9, 8.02], [5.94, 1.53, 8.4], [1.49, 3.15, 9.94], [5.94, 1.93, 10.38], [1.49, 4.93, 10.43], [1.48, 0.74, 10.91], [0.0, 2.41, 12.32], [0.0, 4.18, 12.84], [1.48, 1.2, 12.84], [0.0, 5.95, 13.35], [1.48, 1.72, 14.75], [0.0, 0.5, 15.27], [1.48, 3.48, 15.27], [1.48, 5.25, 15.78], [0.0, 1.02, 17.19], [0.0, 2.79, 17.7], [1.48, 5.77, 17.7], [0.0, 4.55, 18.21], [1.48, 0.32, 19.62], [0.0, 5.07, 20.13], [1.48, 2.09, 20.13], [1.48, 3.87, 20.65], [5.94, 5.55, 22.06], [0.01, 1.37, 22.58], [1.47, 4.33, 22.59], [0.01, 3.15, 23.1], [1.5, 4.81, 24.57], [0.04, 3.58, 25.14], [1.54, 0.68, 24.76], [1.52, 2.39, 25.38], [2.97, 3.9, 7.43], [2.97, 5.67, 8.0], [4.46, 2.9, 8.02], [2.97, 1.53, 8.4], [4.45, 3.15, 9.94], [2.97, 1.93, 10.38], [4.46, 4.93, 10.43], [4.45, 0.74, 10.91], [2.97, 2.41, 12.32], [2.97, 4.18, 12.84], [4.45, 1.2, 12.84], [2.97, 5.95, 13.35], [4.45, 1.72, 14.75], [2.97, 0.5, 15.27], [4.45, 3.48, 15.27], [4.45, 5.25, 15.78], [2.97, 1.02, 17.19], [2.97, 2.79, 17.7], [4.45, 5.77, 17.7], [2.97, 4.55, 18.21], [4.45, 0.32, 19.62], [2.97, 5.07, 20.13], [4.45, 2.09, 20.13], [4.46, 3.86, 20.65], [2.97, 5.54, 22.06], [2.96, 1.35, 22.54], [4.46, 4.31, 22.59], [2.97, 3.14, 23.04], [4.43, 4.74, 24.57], [2.95, 3.52, 24.99], [4.38, 0.61, 24.68], [4.42, 2.32, 25.35], [4.23, 5.06, 46.26], [3.08, 0.81, 46.12], [1.75, 2.39, 46.33], [2.8, 3.89, 45.81], [0.42, 0.94, 46.0], [1.48, 5.22, 45.87], [4.46, 2.38, 45.78], [5.82, 3.95, 46.04], [4.51, 5.28, 43.93], [3.02, 3.7, 43.93], [0.03, 0.87, 43.92], [1.5, 5.55, 43.85], [4.55, 2.09, 43.89], [3.12, 0.85, 43.8], [1.58, 2.18, 43.65], [5.88, 3.71, 43.74], [4.57, 2.4, 41.88], [3.0, 3.88, 41.84], [1.45, 5.22, 41.83], [0.02, 3.99, 41.78], [3.02, 0.57, 41.79], [4.55, 5.23, 41.72], [1.43, 2.37, 41.67], [0.03, 0.82, 41.67], [4.5, 2.31, 39.81], [0.1, 3.69, 39.81], [2.96, 0.89, 39.76], [4.24, 5.27, 39.72], [1.72, 2.29, 39.71], [2.93, 3.73, 39.65], [1.61, 5.28, 39.62], [0.13, 0.88, 39.61], [1.42, 2.22, 37.74], [5.89, 3.78, 37.73], [4.56, 5.33, 37.7], [5.77, 0.81, 37.64], [3.25, 3.79, 37.63], [4.53, 2.21, 37.58], [1.45, 5.38, 37.54], [2.99, 0.79, 37.54], [1.52, 2.29, 35.67], [0.12, 0.72, 35.67], [2.96, 3.87, 35.62], [4.49, 2.55, 35.58], [1.51, 5.08, 35.57], [0.12, 3.82, 35.53], [4.48, 5.19, 35.48], [2.92, 0.72, 35.47], [1.59, 5.37, 33.6], [0.04, 0.9, 33.59], [4.4, 2.27, 33.55], [3.0, 1.01, 33.51], [0.03, 3.54, 33.5], [1.56, 2.22, 33.45], [4.39, 5.37, 33.4], [3.0, 3.8, 33.4], [1.53, 5.28, 31.55], [3.08, 0.72, 31.54], [5.91, 3.86, 31.5], [1.29, 2.3, 31.45], [4.68, 5.28, 31.44], [5.92, 0.74, 31.38], [4.58, 2.31, 31.38], [3.09, 3.87, 31.33], [4.4, 5.19, 29.48], [2.91, 0.8, 29.45], [1.58, 2.38, 29.43], [2.81, 3.81, 29.36], [0.32, 0.8, 29.42], [1.56, 5.21, 29.33], [4.44, 2.43, 29.3], [0.03, 3.8, 29.32], [4.55, 5.2, 27.45], [3.06, 3.73, 27.36], [0.0, 0.82, 27.44], [1.48, 5.45, 27.35], [4.55, 2.06, 27.39], [3.12, 0.84, 27.37], [1.54, 2.17, 27.28], [5.81, 3.72, 27.07]], "relaxed_positions_A": [[0.0, 3.9, 7.43], [0.0, 5.67, 8.0], [1.49, 2.9, 8.02], [5.94, 1.53, 8.4], [1.49, 3.15, 9.94], [5.94, 1.93, 10.38], [1.49, 4.93, 10.43], [1.48, 0.74, 10.91], [0.0, 2.41, 12.32], [0.0, 4.18, 12.84], [1.48, 1.2, 12.84], [0.0, 5.95, 13.35], [1.48, 1.72, 14.75], [0.0, 0.5, 15.27], [1.48, 3.48, 15.27], [1.48, 5.25, 15.78], [0.0, 1.02, 17.19], [0.0, 2.79, 17.7], [1.48, 5.77, 17.7], [0.0, 4.55, 18.21], [1.48, 0.32, 19.62], [0.0, 5.07, 20.13], [1.48, 2.09, 20.13], [1.49, 3.86, 20.65], [5.94, 5.58, 22.04], [0.01, 1.39, 22.52], [1.48, 4.37, 22.56], [0.0, 3.16, 23.03], [1.49, 4.83, 24.53], [0.02, 3.57, 24.99], [1.51, 0.68, 24.68], [1.5, 2.38, 25.28], [2.97, 3.9, 7.43], [2.97, 5.67, 8.0], [4.46, 2.9, 8.02], [2.97, 1.53, 8.4], [4.45, 3.15, 9.94], [2.97, 1.93, 10.38], [4.46, 4.93, 10.43], [4.45, 0.74, 10.91], [2.97, 2.41, 12.32], [2.97, 4.18, 12.84], [4.45, 1.2, 12.84], [2.97, 5.95, 13.35], [4.45, 1.72, 14.75], [2.97, 0.5, 15.27], [4.45, 3.48, 15.27], [4.45, 5.25, 15.78], [2.97, 1.02, 17.19], [2.97, 2.79, 17.7], [4.45, 5.77, 17.7], [2.97, 4.55, 18.21], [4.45, 0.32, 19.62], [2.97, 5.07, 20.13], [4.45, 2.09, 20.13], [4.45, 3.86, 20.64], [2.97, 5.58, 22.04], [2.95, 1.4, 22.53], [4.45, 4.36, 22.56], [2.96, 3.17, 23.06], [4.45, 4.79, 24.51], [2.94, 3.58, 24.99], [4.42, 0.63, 24.6], [4.44, 2.34, 25.25], [4.23, 5.05, 46.16], [3.09, 0.81, 46.01], [1.76, 2.38, 46.22], [2.81, 3.88, 45.71], [0.43, 0.94, 45.9], [1.49, 5.21, 45.76], [4.47, 2.38, 45.68], [5.83, 3.95, 45.93], [4.51, 5.27, 43.83], [3.03, 3.69, 43.82], [0.03, 0.86, 43.81], [1.5, 5.54, 43.75], [4.56, 2.08, 43.78], [3.12, 0.85, 43.69], [1.58, 2.17, 43.55], [5.89, 3.7, 43.63], [4.57, 2.4, 41.78], [3.01, 3.87, 41.73], [1.45, 5.22, 41.72], [0.03, 3.98, 41.67], [3.02, 0.57, 41.68], [4.55, 5.22, 41.61], [1.43, 2.37, 41.56], [0.04, 0.81, 41.56], [4.51, 2.3, 39.71], [0.11, 3.68, 39.71], [2.97, 0.88, 39.66], [4.25, 5.26, 39.61], [1.72, 2.29, 39.6], [2.94, 3.73, 39.55], [1.61, 5.28, 39.52], [0.14, 0.88, 39.51], [1.42, 2.22, 37.63], [5.89, 3.78, 37.62], [4.56, 5.33, 37.59], [5.77, 0.8, 37.54], [3.26, 3.79, 37.53], [4.53, 2.21, 37.48], [1.45, 5.37, 37.43], [2.99, 0.79, 37.43], [1.53, 2.28, 35.57], [0.12, 0.71, 35.57], [2.96, 3.86, 35.52], [4.5, 2.54, 35.47], [1.52, 5.07, 35.46], [0.12, 3.81, 35.42], [4.49, 5.18, 35.38], [2.93, 0.72, 35.36], [1.6, 5.36, 33.5], [0.04, 0.89, 33.48], [4.41, 2.26, 33.44], [3.01, 1.0, 33.4], [0.03, 3.53, 33.39], [1.57, 2.22, 33.34], [4.4, 5.36, 33.3], [3.0, 3.8, 33.3], [1.55, 5.27, 31.42], [3.09, 0.72, 31.43], [5.92, 3.86, 31.39], [1.3, 2.31, 31.33], [4.69, 5.28, 31.32], [5.92, 0.74, 31.27], [4.57, 2.31, 31.25], [3.09, 3.87, 31.2], [4.41, 5.2, 29.36], [2.94, 0.81, 29.31], [1.59, 2.38, 29.31], [2.82, 3.81, 29.22], [0.34, 0.8, 29.3], [1.58, 5.21, 29.21], [4.44, 2.44, 29.17], [0.04, 3.8, 29.17], [4.58, 5.22, 27.31], [3.05, 3.74, 27.21], [0.03, 0.81, 27.34], [1.5, 5.45, 27.22], [4.59, 2.06, 27.26], [3.14, 0.85, 27.26], [1.55, 2.17, 27.17], [5.82, 3.7, 27.0]], "largest_force_eV_per_A": 0.078}, "run_times": ["structure search with the learned potential PET-MAD and D3 (144 atoms): 292 s on 16 vCPUs (AMD EPYC).", "r²SCAN+rVV10 potentials and edges of a bulk crystal in our DFT code, 2 runs (8 to 32 atoms): 12 to 25 s each on 16 vCPUs (AMD EPYC).", "HSE06 band edges of a bulk crystal in our DFT code (8 atoms): 13 s on 16 vCPUs (AMD EPYC).", "HSE06 band edges of a bulk crystal in our DFT code (32 atoms): 13 s on 60 vCPUs (AMD EPYC).", "r²SCAN+rVV10 relaxation of a slab in our DFT code, 5 runs (64 to 144 atoms): 60 to 2,196 s each on 16 vCPUs (AMD EPYC).", "r²SCAN+rVV10 single point of a slab in our DFT code, 5 runs (64 to 144 atoms): 24 to 360 s each on 16 vCPUs (AMD EPYC, Intel Xeon)."]}